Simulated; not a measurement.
{"formula": "In6SnTe10", "space_group": "C2", "property": "band gap", "method": {"name": "HSE06, without phonons or spin–orbit coupling, but for the values that name the coupling", "program": "dft", "known_error": "In our tests on 150 semiconductors to which it gave 1 to 4 eV, HSE06 missed the measured gap by 0.3 eV on average, and was up to about 1 eV too narrow in ionic ones."}, "notes": ["HSE06's band edges were sought on its k-mesh, at points where the ground state's bands lie at or near their edges, and where its own levels pointed to a narrower gap. So a place that symmetry doesn't fix is usually taken from those bands, and is only rough.", "The change that spin–orbit coupling makes to the gap is from HSE06 made self-consistent with it.", "HSE06's band edges weren't searched for again with the coupling, so its gap with that may really be narrower.", "In our tests on 16 gaps under 4 eV, HSE06 with the coupling was 0.2 eV narrower than measured on average, and it can be 1 eV narrower in an ionic crystal.", "Coordinates of k are in the reciprocal axes of the conventional cell."], "caution": "The crystal's structure or ground state is in some doubt; see the notes after the results.", "structure": {"cell": {"a": 15.254, "b": 15.056, "c": 10.654, "beta": 90.38}, "sites": [["In", "4c", 0.0378, 0, 0.3295], ["In", "4c", 0.0424, 0.5184, 0.8251], ["In", "4c", 0.1388, 0.206, 0.5749], ["In", "4c", 0.2115, 0.5865, 0.1216], ["In", "4c", 0.2182, 0.8675, 0.1582], ["In", "4c", 0.2476, 0.6368, 0.7472], ["Sn", "4c", 0.1369, 0.3524, 0.2506], ["Te", "2a", 0, 0.3882, 0], ["Te", "2b", 0, 0.316, 0.5], ["Te", "4c", 0.0578, 0.8257, 0.2593], ["Te", "4c", 0.084, 0.1301, 0.1574], ["Te", "4c", 0.1042, 0.5492, 0.3296], ["Te", "4c", 0.1163, 0.6748, 0.9303], ["Te", "4c", 0.132, 0.0202, 0.5651], ["Te", "4c", 0.1625, 0.222, 0.8382], ["Te", "4c", 0.1821, 0.47, 0.666], ["Te", "4c", 0.2029, 0.9237, 0.9066], ["Te", "4c", 0.2214, 0.7718, 0.5695]], "relaxed_in": "r²SCAN+rVV10", "starting_structure": "a guess, made by putting other elements into another crystal's structure, and relaxing or resizing it with learned potentials"}, "values": {"band_gap_eV": 1.46, "gap_type": "indirect", "valence_top_at": "near k = (0, 0.4, 0)", "conduction_bottom_at": "near k = (0.04, 0.53, 0.27)", "least_direct_gap_eV": 1.55, "least_direct_gap_at": "near k = (0.07, 0.5, 0.18)", "band_gap_with_spin_orbit_eV": 1.33, "least_direct_gap_with_spin_orbit_eV": 1.43}, "ground_state": {"method": "r²SCAN+rVV10", "program": "dft", "energy_above_hull_meV_per_atom": 0, "band_gap_eV": 1.11, "band_gap_with_spin_orbit_eV": 1.0, "magnetic_order": "none"}, "notes_on_the_results": {"notes": ["At their nearest, the two edges' k-points lie 0.17 Å⁻¹ apart.", "The remaining notes are on the crystal's structure and ground state.", "The ground state's band edges weren't searched for again with spin–orbit coupling, so its gap with that may be too wide."]}, "run_times": {"this_property": ["HSE06 single point with band energies, 2 runs (34 atoms, 4 k-points): 1.8 min (bands at 3 k-points) and 2.6 min (bands at 6 k-points) on 32 vCPUs (Intel Xeon).", "HSE06+SOC single point with band energies (34 atoms, 4 k-points, bands at 3 k-points): 20 min on 32 vCPUs (Intel Xeon).", "Together these used 13 vCPU-hours."]}}